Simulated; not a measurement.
{"formula": "Sc2Ru3Al", "space_group": "P6_3/mmc", "property": "magnetic ground state among collinear orders", "method": {"name": "r²SCAN", "program": "dft", "known_error": "On metals with no moment on V to Ni or in an f shell in our tests, it told rightly whether a magnet has a net moment or is an antiferromagnet in 4 of 7, gave moments to 7 of 18 that have no magnetic order, and made weak magnets' moments several times too large. Its competing phases and elements may have used any of our builds. Put on one zero, their energies agreed within 0.13 meV per atom in nine of ten, but about one magnetic run in fifty ended in another state."}, "notes": ["The moments are spins alone, and a site's is that within a sphere whose radius is about 0.4 of its atom's shortest bond.", "The polarisation is averaged over about 0.1 eV.", "r²SCAN can give a metal moments that are too large, or that the real one lacks, and can choose the wrong order."], "caution": "Some of these results are doubtful; see the notes after them.", "values": {"magnetic_order": "ferromagnetic", "kind_of_order_is_decided_in_this_method": true, "net_moment_μB_per_formula_unit": 1.98, "magnetisation_T": 0.23, "site_moments_μB": {"Sc": -0.14, "Ru": 0.8}, "spin_polarisation_at_fermi_level_percent": 10, "list_of_orders": [{"order": "parallel spins", "energy_meV_per_magnetic_atom": 0}, {"order": "spins opposed in none of the Ru–Ru pairs at 2.72 Å and half at 4.37 Å", "energy_meV_per_magnetic_atom": 7.0}, {"order": "spins opposed in none of the Ru–Ru pairs at 2.72 Å and all at 4.37 Å", "energy_meV_per_magnetic_atom": 14.0}, {"order": "spins opposed in 2/3 of the Ru–Ru pairs at 2.72 Å and 1/3 at 4.37 Å (0.3 to 0.5 μB on Ru)", "energy_meV_per_magnetic_atom": 49}]}, "structure": {"cell": {"a": 5.275, "c": 8.156}, "sites": [["Sc", "4f", "1/3", "2/3", 0.0658], ["Ru", "6h", 0.8281, 0.6562, 0.25], ["Al", "2a", 0, 0, 0]], "relaxed_in": "r²SCAN", "starting_structure": "a guess, made by putting other elements into a known structure and scaling its cell"}, "ground_state": {"method": "r²SCAN", "program": "dft", "energy_above_hull_meV_per_atom": 77}, "notes_on_the_results": {"notes": ["By their coarse meshes of k-points, the list's energies can be several meV off.", "This is the lowest state found from 11 collinear starts. The list's distances and energies, per Ru, are from rougher runs with fewer k-points, on the structure relaxed from parallel spins. With the two compared states relaxed and with the full k-points, the best other state lies 7.4 meV per Ru higher. The list leaves out further states, from +50 up.", "The ground state leaves out spin–orbit coupling, which is strong on Ru, and can change or remove the moments, and with them the order and any gap."]}}